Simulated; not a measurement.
{"material": "Pm-3m HoTl(110) on F-43m InAs(110)", "family": "metals on semiconductors and insulators", "design": {"substrate": "InAs", "film": "HoTl", "fit": 1}, "method": "One abrupt interface between two stoichiometric slabs in vacuum, at 0 K, with the film strained to the substrate. Indices are on the axes of each space group's standard setting. Each crystal was relaxed beforehand in r²SCAN+rVV10 in VASP. The learned potential PET-MAD ranked its faces and endings, and with D3 chose the arrangement, and but for magnetic metals and some other magnets set the film's thinning and inner displacements and each slab's far face, which DFT holds as they are. r²SCAN+rVV10 in our DFT code (PAW, 480 eV, dipole correction) relaxed up to 6 Å on each side of the interface, and the same atoms of each slab alone, for up to three pairs of endings. The values are those of the pair with the highest work of separation less the cost of its two cuts, which is the potential's less what the bare slabs gain in DFT. Band edges are those of the unstrained bulk crystals in HSE06, plus any spin–orbit shift from r²SCAN in VASP, lined up by the atoms' potentials in each slab's middle, and followed to the interface along any field there.", "check_against_measurements": {"summary": "The barriers were compared with published measurements on 249 pairs, whatever face was measured and with a pair's two barriers related by its measured gap, and were 0.45 eV off for electrons and 0.53 for holes (root mean square), with the largest misses on wide gaps. Their differences between two substrates under one metal beat predicting none, though for electrons only narrowly without the gaps of over 5 eV, but those between two metals on one substrate didn't: they were 0.44 eV off against 0.38, though 70% of those measured at 0.2 eV or more had the right sign. The works were compared with those of 62 pairs, mostly from liquid drops on ceramics or glass and then raised by 28% (the median by which the solid metals' calculated surface energies exceed their liquids' measured surface tensions), and were 0.76 J/m² too high on average, most of all on nitrides, SiC and diamond, and their differences were worse than predicting none (1.04 against 0.54 J/m²). The dipole is unchecked. Where two metals' barriers were calculated to differ by 0.65 eV or more, the measured difference was typically a third of that, so a ranking of metals is the calculation's, and may not hold in real contacts. The 25 electron barriers that were calculated at 0.6 eV or less, with 1.5 eV or more for holes, were 0.5 eV too low on average. About a fifth of the library was added after this comparison: most of its magnets, ordered alloys and semimetals, every crystal of over 24 atoms, and those with Pr, Nd or a noble gas. Eleven electron barriers with those metals, seven of them Cr's, were then 0.77 eV off, or 0.43 without Cr on BN, which was 2.2 eV too low. Three more were stopped unfinished.", "properties": {"electron barrier": {"bar": "missed, with an error in a change of substrate of 0.63 eV, against a bar of 0.40 and 1.31 for predicting no change", "least_change_taken_as_resolved": "0.65 eV"}, "hole barrier": {"bar": "missed, with an error in a change of substrate of 0.80 eV, against a bar of 0.40 and 1.71 for predicting no change", "least_change_taken_as_resolved": "0.8 eV"}}, "failed": {"a barrier's change between two metals on one substrate": "an error of 0.44 eV, against a bar of 0.40 and 0.38 for predicting no change", "work of separation": "an error in a change of 1.04 J/m², against a bar of 0.45 and 0.54 for predicting no change"}}, "known_limit": "Against measurements of liquid metals on crystals with a gap, this method's works of separation did worse than predicting no change. They are those of ideal, clean faces, and can be many times the measured ones, above all on diamond, SiC and nitrides. Where our DFT code holds a lanthanide's 4f shell in the core, it uses pslibrary's PAW files with an added f projector. That projector was set by agreement with VASP, so a repeat in VASP isn't wholly independent. Our DFT code often warns that a k-mesh, which is shifted off Γ, lacks the crystal's symmetry. For 107 bulk crystals with that warning, the HSE06 gaps were within 0.1 eV of VASP's. Its effect on the slabs is untested.", "warnings": ["The 4f electrons of Ho are held in the core, as for a trivalent atom, by pslibrary's PAW files with an added f projector that was set by agreement with VASP.", "Nothing tests how far the two crystals would react in time, or whether this interface could be grown. Other faces, endings or oxygen contents can give very different values."], "caution": "Some of these results are doubtful; see the notes after them.", "substrate": {"formula": "InAs", "space_group": "F-43m", "lattice_lengths_A": [6.088, 6.088, 6.088], "face": "(110)", "cells_in_the_ending": 1, "outer_planes_before_relaxing": "InAs, InAs at 2.2 Å", "on_the_relaxed_bare_face": "each element's outermost atom lies at a depth of 0.0 Å for As and 0.7 Å for In", "hse06_gap_eV": 0.29, "r2scan_rvv10_gap_without_spin_orbit_coupling_eV": 0.12, "spin_orbit_coupling_included": true, "bare_ionisation_energy_eV": 5.13, "bare_electron_affinity_eV": 4.84}, "film": {"formula": "HoTl", "space_group": "Pm-3m", "lattice_lengths_A": [3.731, 3.731, 3.731], "face": "(110)", "cells_in_the_ending": 1, "outer_planes_before_relaxing": "HoTl, HoTl at 2.6 Å", "on_the_relaxed_bare_face": "each element's outermost atom lies at a depth of 0.0 Å for Tl and 0.1 Å for Ho", "note": "The lattice lengths are the unstrained crystal's, and the bare levels the strained film's.", "bare_work_function_eV": 3.79}, "fit": "4 cells of HoTl(110) on 3 of InAs(110), with [001] along [1-1-2], in 78.6 Å² and 106 atoms; the film is strained by −0.1% and −0.1% in the plane and +0.2% along its normal", "values": {"electron_barrier_eV": -0.51, "hole_barrier_eV": 0.8, "work_of_separation_J_per_m2": 1.36, "shortest_distance_across_A": 2.78, "interface_dipole_eV": -0.54}, "standard_errors": {"electron_barrier_eV": 0.51, "hole_barrier_eV": 0.51, "interface_dipole_eV": 0.51}, "definitions": {"electron_barrier_eV": "The substrate's conduction edge less the Fermi level.", "hole_barrier_eV": "The Fermi level less the substrate's valence edge.", "work_of_separation_J_per_m2": "The energy to part the interface into two relaxed slabs, with the film still strained.", "shortest_distance_across_A": "The shortest distance between an atom of the substrate and one of the film.", "interface_dipole_eV": "How far joining raises the film's levels against the substrate's, from where a common vacuum level puts them.", "standard_errors": "Rough allowances for tied endings, a field in a slab, charge in r²SCAN's bands or a semimetal's gap on the k-mesh. They aren't statistical, and leave out the method's own error."}, "search": ["the learned potential PET-MAD, with D3's dispersion, relaxed 32 placings, and has a work of separation of 1.44 J/m² for this one", "InAs ends, before relaxing and in one cell of its face, in InAs, InAs at 2.2 Å", "HoTl ends, before relaxing and in one cell of its face, in HoTl, HoTl at 2.6 Å", "the potential has no spin, and was given Y in place of Ho"], "other_endings": [], "bonding": "shortest distance across 2.78 Å (Ho–As, the film's atom first); contacts within 1.17 times their covalent radii and 0.7 Å of both atoms' shortest: Ho–As 7.6 per nm² at 2.78–3.16 Å, Ho–In 6.4 per nm² at 2.94–3.49 Å, Tl–In 3.8 per nm² at 2.99–3.14 Å", "structure": {"cell_A": [[4.305, 6.088, 0.0], [-8.609, 6.088, 0.0], [0.0, 0.0, 50.4]], "symbols": "In As In As In As In As In As In As In As In As In As In As In As In As In As In As In As In As In As In As In As In As In As In As In As In As In As In As In As In As In As In As In As In As In As Ho Tl Ho Tl Ho Tl Ho Tl Ho Tl Ho Tl Ho Tl Ho Tl Ho Tl Ho Tl Ho Tl Ho Tl Ho Tl Ho Tl Ho Tl Ho Tl Ho Tl Ho Tl Ho Tl Ho Tl", "substrate_atoms": 66, "positions_from_the_learned_potential_A": [[-4.3, 6.52, 8.32], [-2.15, 7.81, 7.59], [-2.14, 9.12, 9.9], [-4.3, 10.64, 10.03], [-4.3, 6.11, 12.18], [-2.15, 7.64, 12.12], [-2.15, 9.13, 14.3], [-4.3, 10.65, 14.3], [-4.3, 6.09, 16.45], [-2.15, 7.61, 16.45], [-2.15, 9.13, 18.6], [-4.3, 4.57, 18.6], [-4.3, 6.09, 20.75], [-2.15, 7.61, 20.75], [-2.15, 9.13, 22.9], [-4.3, 10.65, 22.9], [-4.35, 6.12, 24.99], [-2.18, 7.57, 25.07], [-2.29, 9.02, 27.24], [-4.3, 10.71, 27.24], [-4.42, 5.54, 29.28], [-2.39, 7.61, 29.51], [0.0, 0.43, 8.32], [-6.45, 7.81, 7.59], [-6.45, 9.12, 9.9], [0.01, 4.55, 10.03], [0.0, 0.02, 12.18], [-6.45, 7.64, 12.12], [-6.46, 9.13, 14.3], [0.0, 4.57, 14.3], [-4.3, 12.18, 16.45], [-6.46, 7.61, 16.45], [2.15, 3.04, 18.6], [-4.3, 10.65, 18.6], [0.0, 0.0, 20.75], [-6.46, 7.61, 20.75], [2.15, 3.04, 22.9], [0.0, 4.57, 22.9], [-8.59, 6.09, 25.03], [-6.47, 7.65, 25.08], [-6.41, 9.14, 27.24], [0.05, 4.64, 27.29], [-8.59, 6.09, 29.42], [-6.37, 7.65, 29.42], [0.0, 6.52, 8.32], [-2.15, 1.72, 7.59], [-2.14, 3.03, 9.9], [-4.3, 4.55, 10.03], [0.0, 6.11, 12.18], [-2.15, 1.55, 12.12], [-2.15, 3.04, 14.3], [-4.3, 4.57, 14.3], [-0.0, 6.09, 16.45], [2.15, 7.61, 16.45], [-2.15, 3.04, 18.6], [-0.0, 4.57, 18.6], [0.0, 6.09, 20.75], [2.15, 7.61, 20.75], [-2.15, 3.04, 22.9], [-4.3, 4.57, 22.9], [0.01, 6.11, 25.04], [-2.12, 1.51, 25.07], [-2.1, 3.11, 27.14], [-4.38, 4.4, 27.0], [-0.03, 6.23, 29.41], [-2.01, 1.91, 29.52], [-2.44, 9.8, 42.7], [-3.51, 3.72, 42.81], [-0.28, 8.29, 40.0], [-5.66, 5.25, 40.01], [-2.44, 9.82, 37.34], [-3.51, 3.73, 37.34], [-0.15, 8.19, 34.57], [-5.65, 5.13, 34.54], [-1.92, 9.58, 31.59], [-3.14, 3.83, 31.91], [1.87, 6.76, 42.7], [-7.81, 6.76, 42.81], [-4.59, 11.34, 40.0], [-1.36, 2.21, 40.01], [1.87, 6.77, 37.34], [-7.82, 6.77, 37.34], [-4.67, 11.34, 34.83], [-1.23, 2.33, 34.53], [2.02, 6.68, 31.96], [-7.61, 6.5, 32.35], [-4.59, 6.76, 42.7], [-1.36, 6.76, 42.81], [-2.43, 5.25, 40.0], [-3.51, 8.29, 40.01], [-4.59, 6.77, 37.34], [-1.36, 6.77, 37.34], [-2.51, 5.29, 34.72], [-3.36, 8.43, 34.51], [-4.46, 7.04, 31.82], [-1.07, 6.18, 32.15], [-0.28, 3.72, 42.7], [-5.66, 9.8, 42.81], [-6.74, 8.29, 40.0], [0.79, 5.25, 40.01], [-0.28, 3.73, 37.34], [-5.67, 9.82, 37.34], [-6.6, 8.27, 34.64], [0.76, 5.07, 34.54], [0.44, 3.2, 30.97], [-5.08, 10.04, 31.62]], "relaxed_positions_A": [[-4.3, 6.52, 8.32], [-2.15, 7.81, 7.59], [-2.14, 9.12, 9.9], [-4.3, 10.64, 10.03], [-4.3, 6.11, 12.18], [-2.15, 7.64, 12.12], [-2.15, 9.13, 14.3], [-4.3, 10.65, 14.3], [-4.3, 6.09, 16.45], [-2.15, 7.61, 16.45], [-2.15, 9.13, 18.6], [-4.3, 4.57, 18.6], [-4.3, 6.09, 20.75], [-2.15, 7.61, 20.75], [-2.15, 9.13, 22.9], [-4.3, 10.65, 22.9], [-4.34, 6.1, 25.02], [-2.18, 7.58, 25.05], [-2.3, 9.01, 27.27], [-4.29, 10.73, 27.22], [-4.47, 5.53, 29.31], [-2.38, 7.59, 29.52], [0.0, 0.43, 8.32], [-6.45, 7.81, 7.59], [-6.45, 9.12, 9.9], [0.01, 4.55, 10.03], [0.0, 0.02, 12.18], [-6.45, 7.64, 12.12], [-6.46, 9.13, 14.3], [0.0, 4.57, 14.3], [-4.3, 12.18, 16.45], [-6.46, 7.61, 16.45], [2.15, 3.04, 18.6], [-4.3, 10.65, 18.6], [0.0, 0.0, 20.75], [-6.46, 7.61, 20.75], [2.15, 3.04, 22.9], [0.0, 4.57, 22.9], [-8.58, 6.11, 25.04], [-6.46, 7.66, 25.07], [-6.41, 9.18, 27.23], [0.04, 4.66, 27.26], [-8.6, 6.05, 29.45], [-6.39, 7.64, 29.35], [0.0, 6.52, 8.32], [-2.15, 1.72, 7.59], [-2.14, 3.03, 9.9], [-4.3, 4.55, 10.03], [0.0, 6.11, 12.18], [-2.15, 1.55, 12.12], [-2.15, 3.04, 14.3], [-4.3, 4.57, 14.3], [0.0, 6.09, 16.45], [2.15, 7.61, 16.45], [-2.15, 3.04, 18.6], [0.0, 4.57, 18.6], [0.0, 6.09, 20.75], [2.15, 7.61, 20.75], [-2.15, 3.04, 22.9], [-4.3, 4.57, 22.9], [0.01, 6.11, 25.05], [-2.12, 1.52, 25.06], [-2.09, 3.1, 27.18], [-4.38, 4.38, 27.02], [-0.0, 6.18, 29.49], [-1.94, 1.93, 29.58], [-2.37, 9.72, 42.67], [-3.44, 3.63, 42.77], [-0.21, 8.21, 39.97], [-5.59, 5.16, 39.98], [-2.37, 9.73, 37.3], [-3.44, 3.64, 37.3], [-0.19, 8.22, 34.56], [-5.58, 5.14, 34.51], [-1.96, 9.62, 31.54], [-3.16, 3.78, 32.02], [1.94, 6.67, 42.67], [-7.74, 6.67, 42.77], [-4.52, 11.25, 39.97], [-1.29, 2.12, 39.98], [1.94, 6.68, 37.3], [-7.75, 6.68, 37.3], [-4.58, 11.21, 34.84], [-1.26, 2.22, 34.57], [2.0, 6.65, 31.96], [-7.66, 6.49, 32.4], [-4.52, 6.67, 42.67], [-1.29, 6.67, 42.77], [-2.37, 5.16, 39.97], [-3.44, 8.21, 39.98], [-4.52, 6.68, 37.3], [-1.29, 6.68, 37.3], [-2.42, 5.18, 34.74], [-3.39, 8.28, 34.56], [-4.51, 7.09, 31.8], [-1.18, 6.35, 32.23], [-0.22, 3.63, 42.67], [-5.59, 9.72, 42.77], [-6.67, 8.21, 39.97], [0.86, 5.16, 39.98], [-0.22, 3.64, 37.3], [-5.6, 9.73, 37.3], [-6.63, 8.28, 34.63], [0.78, 5.11, 34.57], [0.5, 3.14, 30.89], [-5.09, 10.07, 31.67]], "largest_force_eV_per_A": 0.071}, "notes_on_the_results": {"warnings": ["r²SCAN all but closes InAs's gap, so its edges are less sure.", "The Fermi level has reached r²SCAN's own conduction band, whose carriers hold it back, so the barriers are less sure. The edges are read just behind the relaxed atoms.", "A negative barrier's size isn't reliable, since the edges were corrected after the charge had settled, and the k-mesh misses the band's extremum. It means that there is little or no barrier, and that the other is about the gap.", "The joined cell has rearranged, moving an atom of Ho in HoTl by 1.4 Å, and another search could end elsewhere."]}, "run_times": ["structure search with the learned potential PET-MAD and D3 (106 atoms): 163 s on 16 vCPUs (AMD EPYC).", "r²SCAN+rVV10 potentials and edges of a bulk crystal in our DFT code (2 atoms): 4 s on 16 vCPUs (AMD EPYC).", "HSE06 band edges of a bulk crystal in our DFT code (2 atoms): 6 s on 16 vCPUs (AMD EPYC).", "r²SCAN+rVV10 relaxation of a slab in our DFT code, 3 runs (40 to 106 atoms): 54 to 206 s each on 16 vCPUs (AMD EPYC).", "r²SCAN+rVV10 single point of a slab in our DFT code, 3 runs (40 to 106 atoms): 31 to 271 s each on 16 vCPUs (AMD EPYC)."]}